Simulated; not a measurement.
{"material": "amorphous As₁₄Si₁₄Te₇₂", "family": "chalcogenide glasses", "design": {"Ge": 0, "As": 14, "Sb": 0, "Si": 14, "Ga": 0, "chalcogens": {"Te": 100}}, "nominal_atomic_percent": {"As": 14, "Si": 14, "Te": 72.0}, "method": "One small cell of this glass, which a learned potential quenched from the melt. r²SCAN-D3 in the DFT code relaxed the atoms without spin, in a cell whose volume the potential had set, and HSE06 was run on the result. A gap lies between a cell's highest filled and lowest empty levels at Γ. The gap without tail states leaves about four orbitals per hundred atoms out of each band. The formation energy is from the elements' crystals, with no correction. The quench is many orders of magnitude faster than any real melt's, and the glass has no hydrogen or pores, so a deposited film may be denser or lighter. This composition may crystallise or unmix when it is really melted. In tests r²SCAN-D3 lowered the potential's resting cells by 20 to 75 meV/atom, so the potential's structures are approximate.", "check_against_measurements": "None of these values has been checked against measurements.", "atoms_in_the_cell": {"As": 12, "Si": 11, "Te": 58}, "shows_crystalline_order": false, "formation_energy_ev_per_atom": 0.075, "r2scan_gap_ev": 0.04, "r2scan_gap_without_tail_states_ev": 0.981, "hse06_gap_ev": 0.073, "hse06_gap_without_tail_states_ev": 1.352, "relaxation": {"converged": true, "steps": 11, "energy_change_ev": -2.12, "largest_force_left_ev_per_angstrom": 0.047}, "structure_from_the_learned_potential": {"cubic_cell_side_angstrom": 14.145, "positions_angstrom": {"As": [[9.897, 11.696, 3.266], [0.244, 5.965, 3.736], [0.785, 0.985, 11.096], [11.032, 12.107, 5.454], [4.569, 2.579, 2.078], [2.282, 5.198, 0.977], [11.509, 2.05, 12.006], [4.493, 0.179, 1.41], [8.849, 3.87, 13.35], [13.34, 0.619, 12.949], [10.391, 14.109, 11.173], [5.065, 10.546, 6.504]], "Si": [[8.968, 13.955, 13.093], [4.816, 8.02, 13.926], [9.029, 9.556, 3.852], [6.4, 8.853, 5.442], [0.012, 13.031, 10.177], [7.061, 1.94, 10.703], [1.627, 6.5, 13.233], [2.256, 14.125, 0.57], [8.976, 1.071, 9.611], [14.044, 13.638, 6.513], [7.369, 10.195, 12.287]], "Te": [[1.328, 11.959, 1.522], [3.471, 3.443, 10.138], [12.113, 4.738, 3.09], [8.903, 11.524, 13.816], [12.649, 2.85, 9.759], [0.101, 8.373, 13.981], [7.306, 4.406, 11.244], [6.658, 9.438, 3.009], [2.256, 13.956, 7.356], [5.812, 0.403, 5.148], [6.699, 0.874, 12.965], [2.969, 10.017, 5.021], [2.132, 8.261, 7.102], [13.097, 11.57, 11.944], [0.628, 8.34, 2.587], [12.381, 13.454, 8.443], [10.544, 5.878, 13.166], [13.611, 11.537, 5.195], [8.428, 3.474, 3.408], [12.965, 13.099, 1.699], [8.767, 9.111, 6.331], [3.773, 3.43, 13.861], [6.604, 12.424, 9.45], [13.403, 7.329, 5.762], [0.251, 4.954, 11.765], [10.478, 7.914, 2.626], [2.743, 13.769, 12.266], [4.163, 10.397, 0.417], [10.849, 6.613, 8.943], [4.994, 1.207, 9.402], [13.707, 9.095, 10.691], [5.091, 11.253, 12.086], [0.933, 6.356, 9.32], [7.352, 3.257, 7.117], [11.372, 5.518, 6.416], [10.803, 0.609, 5.169], [3.572, 7.295, 11.85], [13.425, 1.503, 5.133], [2.436, 2.652, 3.637], [8.133, 10.086, 9.911], [7.533, 4.937, 1.255], [4.324, 2.722, 5.761], [4.227, 6.73, 1.889], [0.486, 1.815, 0.846], [5.531, 6.47, 5.434], [2.236, 4.302, 7.832], [11.808, 9.163, 8.624], [7.287, 7.894, 13.368], [8.475, 13.608, 7.74], [12.647, 4.593, 0.29], [4.457, 8.993, 8.52], [10.012, 3.061, 8.472], [11.772, 10.443, 1.92], [8.004, 0.876, 2.538], [1.91, 11.793, 9.053], [4.011, 13.083, 3.68], [6.525, 5.751, 7.945], [10.255, 0.9, 0.866]]}}, "structure_relaxed_by_dft": {"cubic_cell_side_angstrom": 14.145, "positions_angstrom": {"As": [[9.909, 11.657, 3.245], [0.101, 6.106, 3.954], [0.879, 0.927, 11.052], [10.972, 12.346, 5.409], [4.482, 2.546, 1.946], [2.376, 5.347, 0.983], [11.642, 2.097, 11.991], [4.284, 0.061, 1.54], [8.969, 3.866, 13.231], [13.397, 0.524, 12.889], [10.431, 0.013, 11.264], [4.791, 10.475, 6.454]], "Si": [[9.03, 13.996, 13.195], [4.86, 8.143, 13.776], [8.887, 9.544, 3.782], [6.217, 8.925, 5.363], [0.206, 12.889, 10.297], [7.085, 2.051, 10.806], [1.664, 6.476, 13.151], [2.151, 14.107, 0.548], [9.018, 1.187, 9.746], [13.943, 13.502, 6.779], [7.397, 10.381, 12.201]], "Te": [[1.237, 11.993, 1.63], [3.808, 3.772, 9.861], [12.088, 4.818, 3.136], [8.813, 11.579, 13.907], [12.774, 2.57, 9.694], [14.1, 8.196, 13.952], [7.28, 4.544, 11.283], [6.47, 9.786, 3.01], [2.203, 13.821, 7.444], [5.576, 0.239, 5.147], [6.725, 0.829, 12.983], [2.679, 9.839, 4.974], [1.853, 8.184, 7.123], [13.573, 11.495, 12.241], [0.626, 8.271, 2.48], [12.377, 12.986, 8.707], [10.578, 5.95, 13.262], [13.487, 11.634, 5.128], [8.249, 3.521, 3.306], [12.768, 13.001, 1.709], [8.591, 9.105, 6.252], [3.555, 3.434, 13.794], [6.723, 12.103, 8.786], [13.15, 7.774, 5.725], [0.281, 4.888, 11.744], [10.046, 7.737, 2.597], [2.917, 14.003, 12.314], [4.174, 10.507, 0.093], [11.202, 6.597, 9.214], [5.068, 1.38, 9.409], [0.167, 9.247, 10.72], [5.074, 11.206, 11.752], [1.114, 5.957, 9.254], [7.472, 3.375, 7.138], [12.202, 5.388, 6.826], [10.941, 0.835, 4.815], [3.625, 7.246, 11.769], [13.466, 1.566, 5.7], [2.498, 2.926, 3.617], [8.351, 10.165, 9.869], [7.215, 4.496, 0.969], [4.529, 2.82, 5.563], [4.348, 6.898, 1.768], [0.334, 1.732, 0.872], [5.463, 6.498, 5.264], [2.059, 3.816, 7.732], [12.067, 9.168, 9.007], [7.359, 8.079, 13.272], [8.571, 13.884, 7.744], [12.549, 4.476, 0.375], [4.42, 8.824, 8.441], [10.183, 3.153, 8.619], [11.736, 10.332, 1.967], [8.004, 0.764, 2.914], [2.002, 11.593, 9.095], [3.325, 13.284, 3.802], [6.43, 5.856, 7.764], [10.249, 0.831, 1.043]]}}, "run_times": ["a learned potential's quench at 0.5 K/ps in LAMMPS, 4 melts to a run, 4 runs (400 atoms): 5,758 to 5,850 s each on 4 vCPUs (AMD EPYC).", "a learned potential's quench of 6 small cells in LAMMPS (82 atoms): 227 s on 4 vCPUs (AMD EPYC).", "r²SCAN-D3 relaxation, 6 runs (76 to 82 atoms): 143 to 604 s each on 16 vCPUs (AMD EPYC, Intel Xeon).", "r²SCAN-D3 single point, 6 runs (76 to 82 atoms): 10 to 29 s each on 16 vCPUs (AMD EPYC, Intel Xeon).", "HSE06 single point, 5 runs (76 to 82 atoms): 48 to 113 s each on 16 vCPUs (Intel Xeon).", "HSE06 single point (81 atoms): 940 s on 16 vCPUs (Intel Xeon)."]}